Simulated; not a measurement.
{"series": "Pairs of O on a site of C with a defect on a site of Si in 3C-SiC, at the charge +1", "what_changes": "the partner", "about": "These values are gathered from the members' own records, and the series may have further members that aren't given here. A pair of members is compared in the methods that have both. The methods disagree on it if two put it in opposite orders, each by more than any stated margin, and it's otherwise too close to tell if one is within that margin. Signs are counted likewise. A percentage is null where the mean size is within the margin. Agreement between methods doesn't show that they're right.", "quantities": [{"quantity": "the relaxation volume with the Fermi level tied to the conduction band's edge, in Å³", "methods_and_checks": ["Plane-wave PAW DFT, from supercells' stresses, with each method on its own lattice. Against measurements, and as a share of their mean size, HSE06 missed the volumes of 12 dopants in Si, Ge, GaAs and diamond by 20% on average, the pressure shifts of 16 levels in Si, Ge, GaAs and InP by 19%, and the traceless dipoles of 6 defects in Si and diamond by 26%, with every clear sign right. Most of those levels' shifts are largely the band's own. No other host was checked, and so no oxide or nitride."], "members": [{"member": "Al on a site of Si", "HSE06": 0.6, "DD-r²SCAN": 0.6, "r²SCAN": 0.7}, {"member": "B on a site of Si", "HSE06": -7.0, "DD-r²SCAN": -7.0, "r²SCAN": -7.0}, {"member": "C on a site of Si", "HSE06": -8.7, "DD-r²SCAN": -8.5, "r²SCAN": -8.5}, {"member": "P on a site of Si", "HSE06": 0.0, "DD-r²SCAN": 0.1, "r²SCAN": 0.2}, {"member": "a vacancy of Si", "HSE06": 0.0, "DD-r²SCAN": -0.1, "r²SCAN": -0.3}], "agreement": {"margin": 0.7, "all methods": {"on_each_member's_sign": {"agree": 2, "disagree": 0, "too_close_to_tell": 3}, "on_each_pair's_order": {"agree": 7, "disagree": 0, "too_close_to_tell": 3}}, "DD-r²SCAN against HSE06": {"on_each_member's_sign": {"agree": 2, "disagree": 0, "too_close_to_tell": 3}, "on_each_pair's_order": {"agree": 7, "disagree": 0, "too_close_to_tell": 3}, "mean_difference": 0.04, "mean_absolute_difference_as_percent_of_the_mean_size": 2.5, "mean_absolute_difference_in_changes_between_members_as_percent_of_their_mean_size": 2.7}, "r²SCAN against HSE06": {"on_each_member's_sign": {"agree": 2, "disagree": 0, "too_close_to_tell": 3}, "on_each_pair's_order": {"agree": 7, "disagree": 0, "too_close_to_tell": 3}, "mean_difference": 0.04, "mean_absolute_difference_as_percent_of_the_mean_size": 4.9, "mean_absolute_difference_in_changes_between_members_as_percent_of_their_mean_size": 4.7}}}]}